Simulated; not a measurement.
{"material": "P6₃/mmc Hf(10-11) on Cm B₄C(010)", "family": "metals on semiconductors and insulators", "design": {"substrate": "B4C", "film": "Hf", "fit": 1}, "method": "One abrupt interface between two stoichiometric slabs in vacuum, at 0 K, with the film strained to the substrate. Indices are on the axes of each space group's standard setting. Each crystal was relaxed beforehand in r²SCAN+rVV10 in VASP. The learned potential PET-MAD ranked its faces and endings, and with D3 chose the arrangement, and but for magnetic metals and some other magnets set the film's thinning and inner displacements and each slab's far face, which DFT holds as they are. r²SCAN+rVV10 in our DFT code (PAW, 480 eV, dipole correction) relaxed up to 6 Å on each side of the interface, and the same atoms of each slab alone, for up to three pairs of endings. The values are those of the pair with the highest work of separation less the cost of its two cuts, which is the potential's less what the bare slabs gain in DFT. Band edges are those of the unstrained bulk crystals in HSE06, plus any spin–orbit shift from r²SCAN in VASP, lined up by the atoms' potentials in each slab's middle, and followed to the interface along any field there.", "check_against_measurements": {"summary": "The barriers were compared with published measurements on 249 pairs, whatever face was measured and with a pair's two barriers related by its measured gap, and were 0.45 eV off for electrons and 0.53 for holes (root mean square), with the largest misses on wide gaps. Their differences between two substrates under one metal beat predicting none, though for electrons only narrowly without the gaps of over 5 eV, but those between two metals on one substrate didn't: they were 0.44 eV off against 0.38, though 70% of those measured at 0.2 eV or more had the right sign. The works were compared with those of 62 pairs, mostly from liquid drops on ceramics or glass and then raised by 28% (the median by which the solid metals' calculated surface energies exceed their liquids' measured surface tensions), and were 0.76 J/m² too high on average, most of all on nitrides, SiC and diamond, and their differences were worse than predicting none (1.04 against 0.54 J/m²). The dipole is unchecked. Where two metals' barriers were calculated to differ by 0.65 eV or more, the measured difference was typically a third of that, so a ranking of metals is the calculation's, and may not hold in real contacts. The 25 electron barriers that were calculated at 0.6 eV or less, with 1.5 eV or more for holes, were 0.5 eV too low on average. About a fifth of the library was added after this comparison: most of its magnets, ordered alloys and semimetals, every crystal of over 24 atoms, and those with Pr, Nd or a noble gas. Eleven electron barriers with those metals, seven of them Cr's, were then 0.77 eV off, or 0.43 without Cr on BN, which was 2.2 eV too low. Three more were stopped unfinished.", "properties": {"electron barrier": {"bar": "missed, with an error in a change of substrate of 0.63 eV, against a bar of 0.40 and 1.31 for predicting no change", "least_change_taken_as_resolved": "0.65 eV"}, "hole barrier": {"bar": "missed, with an error in a change of substrate of 0.80 eV, against a bar of 0.40 and 1.71 for predicting no change", "least_change_taken_as_resolved": "0.8 eV"}}, "failed": {"a barrier's change between two metals on one substrate": "an error of 0.44 eV, against a bar of 0.40 and 0.38 for predicting no change", "work of separation": "an error in a change of 1.04 J/m², against a bar of 0.45 and 0.54 for predicting no change"}}, "known_limit": "Against measurements of liquid metals on crystals with a gap, this method's works of separation did worse than predicting no change. They are those of ideal, clean faces, and can be many times the measured ones, above all on diamond, SiC and nitrides.", "warnings": ["B₄C is a small ordered cell, which stands for a crystal whose mixed atoms are usually disordered. Its gap and band edges may differ from a random one's by a few tenths of an eV.", "Real boron carbide's gap is much narrower than any ordered cell's.", "Nothing tests whether the two crystals would react, or whether this interface could be grown. Other faces, endings or oxygen contents can give very different values."], "caution": "Some of these results are doubtful; see the notes after them.", "substrate": {"formula": "B4C", "space_group": "Cm", "lattice_lengths_A": [8.747, 5.592, 5.041], "face": "(010)", "cells_in_the_ending": 1, "outer_planes_before_relaxing": "B₂, B₂ at 0.5 Å, B₄C₃ at 1.4 Å, B₂ at 2.3 Å", "hse06_gap_eV": 3.78, "r2scan_rvv10_gap_without_spin_orbit_coupling_eV": 3.19, "spin_orbit_coupling_included": false, "bare_ionisation_energy_eV": 6.05, "bare_electron_affinity_eV": 2.27}, "film": {"formula": "Hf", "space_group": "P6_3/mmc", "lattice_lengths_A": [3.183, 3.183, 5.022], "face": "(10-11)", "cells_in_the_ending": 1, "outer_planes_before_relaxing": "Hf, Hf at 0.4 Å, Hf at 2.4 Å, Hf at 2.8 Å", "note": "The lattice lengths are the unstrained crystal's, and the bare levels the strained film's.", "bare_work_function_eV": 3.85}, "fit": "4 cells of Hf(10-11) on 2 of B₄C(010), with [01-1-1] along [101], in 77.3 Å² and 220 atoms; the film is strained by +4.9% and +1.0% in the plane and −2.0% along its normal", "values": {"electron_barrier_eV": 2.22, "hole_barrier_eV": 1.57, "work_of_separation_J_per_m2": 5.23, "shortest_distance_across_A": 2.21, "interface_dipole_eV": -0.64}, "standard_errors": {}, "definitions": {"electron_barrier_eV": "The substrate's conduction edge less the Fermi level.", "hole_barrier_eV": "The Fermi level less the substrate's valence edge.", "work_of_separation_J_per_m2": "The energy to part the interface into two relaxed slabs, with the film still strained.", "shortest_distance_across_A": "The shortest distance between an atom of the substrate and one of the film.", "interface_dipole_eV": "How far joining raises the film's levels against the substrate's, from where a common vacuum level puts them."}, "search": ["the learned potential PET-MAD, with D3's dispersion, relaxed 32 placings of 2 pairs of endings, and has a work of separation of 5.47 J/m² for this one", "B₄C ends, before relaxing and in one cell of its face, in B₂, B₂ at 0.5 Å, B₄C₃ at 1.4 Å, B₂ at 2.3 Å", "Hf ends, before relaxing and in one cell of its face, in Hf, Hf at 0.4 Å, Hf at 2.4 Å, Hf at 2.8 Å"], "other_endings": ["in the same DFT with B₄C ending in B, B₂ at 0.5 Å, B at 1.0 Å, B₄C₃ at 1.9 Å, which ranks 0.68 J/m² behind: electron barrier 2.37 eV, hole barrier 1.41 eV, dipole −0.86 eV and work of separation 4.21 J/m² (its joined cell's furthest atom, of B, moved 1.45 Å; less sure, for states deep in a bare slab's gap and a rearranged joined cell)"], "bonding": "shortest distance across 2.21 Å (Hf–B, the film's atom first); contacts within 1.17 times their covalent radii and 0.7 Å of both atoms' shortest: Hf–B 45.3 per nm² at 2.21–2.93 Å, Hf–C 9.1 per nm² at 2.21–2.80 Å", "structure": {"cell_A": [[0.831, 7.666, 0.0], [-10.083, 0.0, 0.0], [0.0, 0.0, 40.96]], "symbols": "B B B B B B B B C C C B B B B B B B B B B B B C C C B B B B B B B B B B B B C C C B B B B B B B B B B B B C C C B B B B B B B B B B B B C C C B B B B B B B B B B B B C C C B B B B B B B B B B B B C C C B B B B B B B B B B B B C C C B B B B B B B B B B B B C C C B B B B B B B B B B B B C C C B B B B B B B B B B B B C C C B B B B B B B B B B B B C C C B B B B Hf Hf Hf Hf Hf Hf Hf Hf Hf Hf Hf Hf Hf Hf Hf Hf Hf Hf Hf Hf Hf Hf Hf Hf Hf Hf Hf Hf Hf Hf Hf Hf Hf Hf Hf Hf Hf Hf Hf Hf", "substrate_atoms": 180, "positions_from_the_learned_potential_A": [[-2.04, 4.87, 6.75], [-0.63, 5.7, 6.74], [-0.63, 4.17, 7.28], [-2.03, 6.41, 7.29], [-2.15, 3.76, 8.05], [0.46, 5.27, 8.06], [-0.48, 6.82, 8.04], [-1.74, 1.48, 7.81], [-2.98, 5.3, 8.08], [-0.73, 0.56, 8.17], [-2.77, 2.39, 8.16], [-2.07, 6.59, 9.0], [-0.58, 4.01, 9.0], [0.04, 1.02, 9.41], [-3.51, 1.91, 9.42], [-0.56, 5.76, 9.49], [-2.08, 4.85, 9.5], [-3.52, 0.2, 9.96], [0.04, 2.72, 9.97], [-0.0, 0.01, 10.86], [-2.5, 1.41, 10.86], [-3.47, 2.93, 10.86], [-3.87, 5.32, 10.91], [-0.86, 1.5, 10.87], [-2.79, 4.38, 10.86], [0.1, 6.26, 10.86], [0.03, 2.73, 11.76], [-3.51, 0.19, 11.77], [-2.07, 4.85, 12.22], [-0.57, 5.76, 12.23], [-3.51, 1.92, 12.28], [0.04, 1.02, 12.3], [-0.58, 4.02, 12.75], [-2.08, 6.57, 12.76], [-2.11, 3.83, 13.66], [0.43, 5.25, 13.66], [-0.54, 6.77, 13.66], [-1.78, 1.49, 13.66], [-2.96, 5.34, 13.66], [-0.69, 0.56, 13.66], [-2.85, 2.44, 13.66], [-2.08, 6.57, 14.56], [-0.58, 4.02, 14.57], [0.04, 1.02, 15.02], [-3.51, 1.92, 15.03], [-0.57, 5.76, 15.08], [-2.07, 4.85, 15.09], [-3.51, 0.19, 15.54], [0.03, 2.73, 15.55], [0.83, 7.66, 16.45], [-2.51, 1.42, 16.45], [-3.47, 2.94, 16.45], [-3.89, 5.32, 16.45], [-0.86, 1.51, 16.45], [-2.8, 4.39, 16.45], [0.09, 6.27, 16.45], [0.03, 2.73, 17.35], [-3.51, 0.19, 17.36], [-2.07, 4.85, 17.81], [-0.57, 5.76, 17.83], [-3.51, 1.92, 17.87], [0.04, 1.02, 17.89], [-0.58, 4.02, 18.34], [-2.08, 6.57, 18.35], [-2.1, 3.86, 19.24], [0.43, 5.25, 19.28], [-0.53, 6.75, 19.26], [-1.76, 1.48, 19.18], [-2.96, 5.34, 19.25], [-0.69, 0.53, 19.23], [-2.81, 2.45, 19.2], [-2.06, 6.57, 20.14], [-0.57, 4.03, 20.17], [-0.01, 0.98, 20.59], [-3.53, 1.95, 20.5], [-0.56, 5.77, 20.74], [-2.05, 4.87, 20.68], [-3.52, 0.22, 21.04], [-0.01, 2.69, 21.11], [0.75, 7.67, 22.13], [-2.56, 1.49, 21.9], [-3.5, 3.04, 21.84], [-3.69, 5.3, 22.64], [-0.93, 1.49, 21.93], [-2.74, 4.38, 21.97], [0.18, 6.23, 22.1], [-0.06, 2.45, 22.95], [-3.52, 0.4, 22.82], [-3.58, 2.12, 23.27], [-9.42, 1.07, 24.21], [-7.08, 4.87, 6.75], [-5.67, 5.7, 6.74], [-5.67, 4.17, 7.28], [-7.07, 6.41, 7.29], [-7.19, 3.76, 8.05], [-4.58, 5.27, 8.06], [-5.52, 6.82, 8.04], [-6.78, 1.48, 7.81], [-8.02, 5.3, 8.08], [-5.77, 0.56, 8.17], [-7.81, 2.39, 8.16], [-7.11, 6.59, 9.0], [-5.62, 4.01, 9.0], [-5.0, 1.02, 9.41], [-8.55, 1.91, 9.42], [-5.61, 5.76, 9.49], [-7.12, 4.85, 9.5], [-8.56, 0.2, 9.96], [-5.0, 2.72, 9.97], [-5.05, 0.01, 10.86], [-7.54, 1.41, 10.86], [-8.51, 2.93, 10.86], [-8.91, 5.32, 10.91], [-5.9, 1.5, 10.87], [-7.83, 4.38, 10.86], [-4.94, 6.26, 10.86], [-5.01, 2.73, 11.76], [-8.55, 0.19, 11.77], [-7.11, 4.85, 12.22], [-5.61, 5.76, 12.23], [-8.55, 1.92, 12.28], [-5.0, 1.02, 12.3], [-5.62, 4.02, 12.75], [-7.12, 6.57, 12.76], [-7.15, 3.83, 13.66], [-4.61, 5.25, 13.66], [-5.58, 6.77, 13.66], [-6.82, 1.49, 13.66], [-8.0, 5.34, 13.66], [-5.73, 0.56, 13.66], [-7.89, 2.44, 13.66], [-7.12, 6.57, 14.56], [-5.62, 4.02, 14.57], [-5.0, 1.02, 15.02], [-8.55, 1.92, 15.03], [-5.61, 5.76, 15.08], [-7.11, 4.85, 15.09], [-8.55, 0.19, 15.54], [-5.01, 2.73, 15.55], [-4.21, 7.66, 16.45], [-7.55, 1.42, 16.45], [-8.51, 2.94, 16.45], [-8.93, 5.32, 16.45], [-5.9, 1.51, 16.45], [-7.84, 4.39, 16.45], [-4.95, 6.27, 16.45], [-5.01, 2.73, 17.35], [-8.55, 0.19, 17.36], [-7.11, 4.85, 17.81], [-5.61, 5.76, 17.83], [-8.55, 1.92, 17.87], [-5.0, 1.02, 17.89], [-5.62, 4.02, 18.34], [-7.12, 6.57, 18.35], [-7.17, 3.84, 19.25], [-4.6, 5.25, 19.27], [-5.58, 6.75, 19.28], [-6.83, 1.47, 19.17], [-8.01, 5.32, 19.27], [-5.75, 0.54, 19.21], [-7.89, 2.42, 19.25], [-7.13, 6.53, 20.16], [-5.63, 4.04, 20.11], [-5.01, 1.02, 20.53], [-8.6, 1.88, 20.57], [-5.58, 5.73, 20.75], [-7.12, 4.81, 20.73], [-8.61, 0.13, 21.13], [-5.04, 2.76, 21.0], [-5.02, 0.01, 22.01], [-7.52, 1.33, 21.89], [-8.55, 2.89, 22.01], [-8.94, 5.23, 22.56], [-5.92, 1.5, 21.86], [-7.91, 4.31, 22.04], [-4.79, 6.22, 22.13], [-5.08, 2.85, 22.74], [-8.47, 0.13, 22.94], [-8.31, 1.8, 23.27], [-5.12, 1.22, 23.34], [-0.69, 5.9, 34.22], [-3.33, 0.9, 33.78], [-2.77, 5.97, 32.02], [-5.38, 0.94, 31.5], [-2.99, 0.37, 29.59], [-2.03, 4.9, 29.14], [-5.03, 0.52, 27.25], [-1.42, 6.92, 26.71], [-1.91, 4.26, 24.05], [-3.73, 6.86, 24.51], [-3.42, 3.98, 34.22], [-5.23, 6.65, 33.78], [-5.5, 4.05, 32.02], [-7.28, 6.69, 31.5], [-4.89, 6.12, 29.59], [-4.76, 2.98, 29.14], [-6.97, 6.08, 26.94], [-3.97, 5.11, 26.89], [-4.78, 2.88, 25.09], [-6.36, 5.26, 23.41], [-6.14, 2.06, 34.22], [-7.96, 4.73, 33.78], [-8.23, 2.14, 32.02], [0.07, 4.77, 31.5], [-7.62, 4.2, 29.59], [-7.48, 1.07, 29.14], [0.29, 4.37, 27.24], [-7.02, 3.05, 26.97], [-7.16, 0.72, 24.97], [-8.78, 3.49, 24.59], [-8.87, 0.15, 34.22], [-0.6, 2.81, 33.78], [-0.87, 0.22, 32.02], [-2.66, 2.86, 31.5], [-0.26, 2.29, 29.59], [0.7, 6.82, 29.14], [-2.35, 2.45, 27.15], [-9.65, 1.15, 26.7], [-9.13, 6.48, 24.61], [-1.72, 1.11, 24.28]], "relaxed_positions_A": [[-2.04, 4.87, 6.75], [-0.63, 5.7, 6.74], [-0.63, 4.17, 7.28], [-2.03, 6.41, 7.29], [-2.15, 3.76, 8.05], [0.46, 5.27, 8.06], [-0.48, 6.82, 8.04], [-1.74, 1.48, 7.81], [-2.98, 5.3, 8.08], [-0.73, 0.56, 8.17], [-2.77, 2.39, 8.16], [-2.07, 6.59, 9.0], [-0.58, 4.01, 9.0], [0.04, 1.02, 9.41], [-3.51, 1.91, 9.42], [-0.56, 5.76, 9.49], [-2.08, 4.85, 9.5], [-3.52, 0.2, 9.96], [0.04, 2.72, 9.97], [-0.0, 0.01, 10.86], [-2.5, 1.41, 10.86], [-3.47, 2.93, 10.86], [-3.87, 5.32, 10.91], [-0.86, 1.5, 10.87], [-2.79, 4.38, 10.86], [0.1, 6.26, 10.86], [0.03, 2.73, 11.76], [-3.51, 0.19, 11.77], [-2.07, 4.85, 12.22], [-0.57, 5.76, 12.23], [-3.51, 1.92, 12.28], [0.04, 1.02, 12.3], [-0.58, 4.02, 12.75], [-2.08, 6.57, 12.76], [-2.11, 3.83, 13.66], [0.43, 5.25, 13.66], [-0.54, 6.77, 13.66], [-1.78, 1.49, 13.66], [-2.96, 5.34, 13.66], [-0.69, 0.56, 13.66], [-2.85, 2.44, 13.66], [-2.08, 6.57, 14.56], [-0.58, 4.02, 14.57], [0.04, 1.02, 15.02], [-3.51, 1.92, 15.03], [-0.57, 5.76, 15.08], [-2.07, 4.85, 15.09], [-3.51, 0.19, 15.54], [0.03, 2.73, 15.55], [0.83, 7.66, 16.45], [-2.51, 1.42, 16.45], [-3.47, 2.94, 16.45], [-3.89, 5.32, 16.45], [-0.86, 1.51, 16.45], [-2.8, 4.39, 16.45], [0.09, 6.27, 16.45], [0.03, 2.73, 17.35], [-3.51, 0.19, 17.36], [-2.07, 4.85, 17.81], [-0.57, 5.76, 17.83], [-3.51, 1.92, 17.87], [0.04, 1.02, 17.89], [-0.58, 4.02, 18.34], [-2.08, 6.57, 18.35], [-2.09, 3.85, 19.24], [0.43, 5.25, 19.28], [-0.53, 6.76, 19.26], [-1.77, 1.49, 19.21], [-2.96, 5.34, 19.26], [-0.7, 0.54, 19.23], [-2.82, 2.45, 19.2], [-2.06, 6.57, 20.15], [-0.57, 4.03, 20.17], [-0.0, 0.98, 20.59], [-3.53, 1.96, 20.52], [-0.56, 5.75, 20.74], [-2.06, 4.87, 20.69], [-3.53, 0.22, 21.06], [-0.01, 2.68, 21.12], [0.76, 7.63, 22.13], [-2.55, 1.48, 21.9], [-3.48, 3.05, 21.9], [-3.65, 5.38, 22.67], [-0.93, 1.48, 21.94], [-2.71, 4.4, 22.02], [0.17, 6.22, 22.11], [-0.05, 2.43, 22.96], [-3.55, 0.38, 22.84], [-3.56, 2.09, 23.28], [-9.42, 1.06, 24.25], [-7.08, 4.87, 6.75], [-5.67, 5.7, 6.74], [-5.67, 4.17, 7.28], [-7.07, 6.41, 7.29], [-7.19, 3.76, 8.05], [-4.58, 5.27, 8.06], [-5.52, 6.82, 8.04], [-6.78, 1.48, 7.81], [-8.02, 5.3, 8.08], [-5.77, 0.56, 8.17], [-7.81, 2.39, 8.16], [-7.11, 6.59, 9.0], [-5.62, 4.01, 9.0], [-5.0, 1.02, 9.41], [-8.55, 1.91, 9.42], [-5.61, 5.76, 9.49], [-7.12, 4.85, 9.5], [-8.56, 0.2, 9.96], [-5.0, 2.72, 9.97], [-5.05, 0.01, 10.86], [-7.54, 1.41, 10.86], [-8.51, 2.93, 10.86], [-8.91, 5.32, 10.91], [-5.9, 1.5, 10.87], [-7.83, 4.38, 10.86], [-4.94, 6.26, 10.86], [-5.01, 2.73, 11.76], [-8.55, 0.19, 11.77], [-7.11, 4.85, 12.22], [-5.61, 5.76, 12.23], [-8.55, 1.92, 12.28], [-5.0, 1.02, 12.3], [-5.62, 4.02, 12.75], [-7.12, 6.57, 12.76], [-7.15, 3.83, 13.66], [-4.61, 5.25, 13.66], [-5.58, 6.77, 13.66], [-6.82, 1.49, 13.66], [-8.0, 5.34, 13.66], [-5.73, 0.56, 13.66], [-7.89, 2.44, 13.66], [-7.12, 6.57, 14.56], [-5.62, 4.02, 14.57], [-5.0, 1.02, 15.02], [-8.55, 1.92, 15.03], [-5.61, 5.76, 15.08], [-7.11, 4.85, 15.09], [-8.55, 0.19, 15.54], [-5.01, 2.73, 15.55], [-4.21, 7.66, 16.45], [-7.55, 1.42, 16.45], [-8.51, 2.94, 16.45], [-8.93, 5.32, 16.45], [-5.9, 1.51, 16.45], [-7.84, 4.39, 16.45], [-4.95, 6.27, 16.45], [-5.01, 2.73, 17.35], [-8.55, 0.19, 17.36], [-7.11, 4.85, 17.81], [-5.61, 5.76, 17.83], [-8.55, 1.92, 17.87], [-5.0, 1.02, 17.89], [-5.62, 4.02, 18.34], [-7.12, 6.57, 18.35], [-7.16, 3.84, 19.26], [-4.61, 5.25, 19.27], [-5.59, 6.76, 19.28], [-6.85, 1.48, 19.21], [-8.01, 5.34, 19.26], [-5.76, 0.55, 19.22], [-7.91, 2.43, 19.25], [-7.13, 6.53, 20.17], [-5.63, 4.04, 20.13], [-5.02, 1.03, 20.53], [-8.6, 1.89, 20.59], [-5.59, 5.74, 20.75], [-7.14, 4.82, 20.74], [-8.61, 0.13, 21.14], [-5.03, 2.77, 21.03], [-5.04, -0.01, 22.0], [-7.52, 1.35, 21.9], [-8.54, 2.89, 22.03], [-8.96, 5.21, 22.67], [-5.91, 1.51, 21.88], [-7.88, 4.33, 22.07], [-4.84, 6.22, 22.16], [-5.06, 2.87, 22.77], [-8.49, 0.1, 22.94], [-8.3, 1.77, 23.3], [-5.1, 1.19, 23.33], [-0.71, 5.86, 34.25], [-3.35, 0.86, 33.81], [-2.79, 5.93, 32.05], [-5.41, 0.91, 31.53], [-3.01, 0.34, 29.62], [-2.05, 4.87, 29.18], [-5.07, 0.48, 27.33], [-1.44, 6.84, 26.75], [-1.83, 4.39, 24.05], [-3.73, 6.83, 24.59], [-3.44, 3.94, 34.25], [-5.25, 6.61, 33.81], [-5.52, 4.02, 32.05], [-7.31, 6.66, 31.53], [-4.91, 6.09, 29.62], [-4.78, 2.95, 29.18], [-6.92, 6.1, 27.04], [-3.97, 5.04, 26.9], [-4.8, 2.78, 25.13], [-6.35, 5.21, 23.49], [-6.17, 2.03, 34.25], [-7.98, 4.69, 33.81], [-8.25, 2.1, 32.05], [0.05, 4.74, 31.53], [-7.64, 4.17, 29.62], [-7.51, 1.03, 29.18], [0.24, 4.32, 27.29], [-7.03, 3.07, 27.0], [-7.17, 0.72, 25.02], [-8.77, 3.5, 24.59], [-8.9, 0.11, 34.25], [-0.62, 2.78, 33.81], [-0.89, 0.18, 32.05], [-2.68, 2.82, 31.53], [-0.29, 2.25, 29.62], [0.68, 6.78, 29.18], [-2.38, 2.39, 27.22], [-9.67, 1.12, 26.72], [-9.03, 6.48, 24.74], [-1.7, 0.96, 24.21]], "largest_force_eV_per_A": 0.077}, "notes_on_the_results": {"warnings": ["Alone, the slab of B₄C has states deep in its gap, as a face that isn't fully reconstructed does. Its bare levels, the dipole and the work may therefore be far from a real surface's."]}, "run_times": ["structure search with the learned potential PET-MAD and D3 (220 atoms): 749 s on 16 vCPUs (AMD EPYC).", "r²SCAN+rVV10 potentials and edges of a bulk crystal in our DFT code (15 atoms): 5 s on 16 vCPUs (AMD EPYC).", "HSE06 band edges of a bulk crystal in our DFT code (15 atoms): 6 s on 16 vCPUs (AMD EPYC).", "r²SCAN+rVV10 relaxation of a slab in our DFT code, 5 runs (40 to 220 atoms): 97 to 660 s each on 16 vCPUs (AMD EPYC).", "r²SCAN+rVV10 single point of a slab in our DFT code, 5 runs (40 to 220 atoms): 70 to 455 s each on 16 vCPUs (AMD EPYC, Intel Xeon)."]}